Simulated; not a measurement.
{"formula": "Sc2SiO4(CO3)", "space_group": "P-1", "property": "elastic stiffness", "method": {"name": "r²SCAN, from the stresses under strains of about 1% with the atoms relaxed, at 0 K", "program": "dft", "known_error": "In our tests of r²SCAN on semiconductors and insulators without moments, the bulk modulus was typically 6% from the measured one (167 crystals), and the shear modulus 4%, mostly too high (57)."}, "notes": ["The constants are the independent ones, in Voigt's notation, with x along a and y in the plane of a and b.", "The first three moduli are a polycrystal's, as Hill's means of Reuss's and Voigt's bounds, and they give the sound speeds and the Debye temperature. The hydrostatic bulk modulus is a single crystal's, in the limit of zero pressure. The minimum conductivity is Cahill's estimate of what vibrations alone would carry in the same solid fully disordered, at high temperature, and isn't the crystal's.", "An elastically stable crystal can still have unstable vibrations.", "The remaining notes are on the crystal's structure and ground state.", "The gap in r²SCAN is typically 20 to 30% too narrow, by our tests."], "values": {"bulk_modulus_GPa": 152, "shear_modulus_GPa": 73.7, "young_modulus_GPa": 190, "poisson_ratio": 0.29, "elastically_stable": true, "elastic_constants_GPa": {"C11": 314, "C12": 110, "C13": 73.0, "C22": 240, "C23": 105, "C33": 259, "C44": 65.4, "C55": 66.4, "C66": 77.3, "C14": 0.0, "C15": -1.9, "C16": 1.7, "C24": -3.0, "C25": 9.8, "C26": 15.8, "C34": -23.3, "C35": 9.0, "C36": 1.8, "C45": 8.2, "C46": 12.6, "C56": -0.6}, "density_g_per_cm3": 3.62, "hydrostatic_bulk_modulus_GPa": 150, "bulk_modulus_bounds_GPa": [150, 154], "shear_modulus_bounds_GPa": [70.6, 76.7], "universal_anisotropy_index": 0.46, "bulk_over_shear_modulus": 2.07, "young_moduli_along_x_y_z_GPa": [259, 171, 202], "linear_compressibilities_along_x_y_z_per_TPa": [1.77, 2.33, 2.57], "longitudinal_sound_speed_km_per_s": 8.32, "transverse_sound_speed_km_per_s": 4.51, "mean_sound_speed_km_per_s": 5.04, "debye_temperature_K": 694, "minimum_lattice_thermal_conductivity_W_per_m_K": 2.1}, "structure": {"cell": {"a": 6.194, "b": 6.33, "c": 6.38, "alpha": 94.26, "beta": 94.84, "gamma": 116.1}, "sites": [["Sc", "2i", 0.25, 0.3091, 0.0831], ["Sc", "2i", 0.2506, 0.8229, 0.3289], ["Si", "2i", 0.2321, 0.751, 0.8388], ["C", "2i", 0.3012, 0.2645, 0.5798], ["O", "2i", 0.0406, 0.4599, 0.2325], ["O", "2i", 0.1461, 0.2491, 0.7033], ["O", "2i", 0.1722, 0.913, 0.019], ["O", "2i", 0.2314, 0.1663, 0.3838], ["O", "2i", 0.358, 0.9003, 0.652], ["O", "2i", 0.4042, 0.6497, 0.9541], ["O", "2i", 0.4726, 0.6296, 0.3529]], "relaxed_in": "r²SCAN", "starting_structure": "a guess, made by putting other elements into another crystal's structure, and relaxing or resizing it with learned potentials"}, "ground_state": {"method": "r²SCAN", "program": "dft", "energy_above_hull_meV_per_atom": 4, "magnetic_order": "none"}, "run_times": {"this_property": ["r²SCAN relaxation in a fixed cell for the elastic constants, 13 runs (22 atoms, 100 k-points): from 13 s (2 steps) to 26 s (6 steps) on 16 vCPUs (AMD EPYC), summing to 4.3 min."]}}